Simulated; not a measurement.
{"material": "I-42d AgGaSe₂(101) on R-3m CuRhO₂(01-12)", "family": "junctions of semiconductors and insulators", "design": {"substrate": "CuRhO2", "film": "AgGaSe2", "fit": 1}, "method": "One abrupt interface between two stoichiometric slabs in vacuum, at 0 K, with the film strained to the substrate. Indices are on the axes of each space group's standard setting. Each crystal was relaxed beforehand in r²SCAN+rVV10 in VASP. The learned potential PET-MAD ranked its faces and endings, and with D3 chose the arrangement, and but for magnetic metals and some other magnets set the film's thinning and inner displacements and each slab's far face, which DFT holds as they are. r²SCAN+rVV10 in our DFT code (PAW, 480 eV, dipole correction) relaxed up to 6 Å on each side of the interface, and the same atoms of each slab alone, for up to three pairs of endings. The values are those of the pair with the highest work of separation less the cost of its two cuts, which is the potential's less what the bare slabs gain in DFT. Band edges are those of the unstrained bulk crystals in HSE06, plus any spin–orbit shift from r²SCAN in VASP, lined up by the atoms' potentials in each slab's middle, and followed to the interface along any field there.", "check_against_measurements": {"summary": "The valence offsets were compared with published measurements on 103 pairs, whatever face was measured, and the conduction offsets on 40, many of them derived from measured gaps. They were 0.91 and 0.93 eV off (root mean square). Half of the valence offsets were within 0.38 eV, but 19 missed by over 1 eV, and the worst by 3.9 eV. Sorted afterwards, those with a face that is said to be made neutral by a partly filled plane, or with a warning of a field, did no better than predicting no change, and those with a gap of over 6 eV were about 1.2 eV off. The work and the dipole are unchecked. About a fifth of the library was added after this comparison: most of its magnets, ordered alloys and semimetals, every crystal of over 24 atoms, and those with Pr, Nd or a noble gas.", "properties": {"valence offset": {"bar": "missed, with a mean error in a change of 0.92 eV, against a bar of 0.35 and 1.76 for predicting no change", "least_change_taken_as_resolved": "0.95 eV"}, "conduction offset": {"bar": "missed, with a mean error in a change of 0.70 eV, against a bar of 0.35 and 1.42 for predicting no change", "least_change_taken_as_resolved": "0.95 eV"}}}, "known_limit": "Our DFT code often warns that a k-mesh, which is shifted off Γ, lacks the crystal's symmetry. For 107 bulk crystals with that warning, the HSE06 gaps were within 0.1 eV of VASP's. Its effect on the slabs is untested.", "warnings": ["Nothing tests how far the two crystals would react in time, or whether this interface could be grown. Other faces, endings or oxygen contents can give very different values."], "substrate": {"formula": "CuRhO2", "space_group": "R-3m", "lattice_lengths_A": [3.072, 3.072, 17.074], "face": "(01-12)", "cells_in_the_ending": 1, "outer_planes_before_relaxing": "O, CuRh at 0.5 Å, O at 1.1 Å, O at 2.5 Å", "on_the_relaxed_bare_face": "each element's outermost atom lies at a depth of 0.0 Å for O, 0.5 Å for Rh and 0.6 Å for Cu", "hse06_gap_eV": 2.29, "r2scan_rvv10_gap_without_spin_orbit_coupling_eV": 1.0, "spin_orbit_coupling_included": true, "bare_ionisation_energy_eV": 5.81, "bare_electron_affinity_eV": 3.52}, "film": {"formula": "AgGaSe2", "space_group": "I-42d", "lattice_lengths_A": [5.982, 5.982, 10.955], "face": "(101)", "cells_in_the_ending": 1, "outer_planes_before_relaxing": "Se, Ga at 0.5 Å, Se at 1.2 Å, Ga at 1.8 Å", "on_the_relaxed_bare_face": "each element's outermost atom lies at a depth of 0.0 Å for Se, 1.1 Å for Ga and 3.0 Å for Ag", "note": "The lattice lengths are the unstrained crystal's, and the bare levels the strained film's.", "hse06_gap_eV": 1.39, "r2scan_rvv10_gap_without_spin_orbit_coupling_eV": 0.83, "spin_orbit_coupling_included": true, "bare_ionisation_energy_eV": 5.95, "bare_electron_affinity_eV": 4.56}, "fit": "1 cell of AgGaSe₂(101) on 2 of CuRhO₂(01-12), with [010] along [2-1-10], in 36.6 Å² and 112 atoms; the film is strained by +2.7% and −4.5% in the plane and +0.5% along its normal", "values": {"valence_offset_eV": 0.07, "conduction_offset_eV": -0.83, "work_of_separation_J_per_m2": 1.37, "shortest_distance_across_A": 1.9, "interface_dipole_eV": 0.21, "alignment": "between types I and II, as the two valence edges are nearly level"}, "standard_errors": {}, "definitions": {"valence_offset_eV": "The film's valence edge less the substrate's.", "conduction_offset_eV": "The film's conduction edge less the substrate's.", "work_of_separation_J_per_m2": "The energy to part the interface into two relaxed slabs, with the film still strained.", "shortest_distance_across_A": "The shortest distance between an atom of the substrate and one of the film.", "interface_dipole_eV": "How far joining raises the film's levels against the substrate's, from where a common vacuum level puts them."}, "search": ["the learned potential PET-MAD, with D3's dispersion, relaxed 32 placings of 2 pairs of endings, and has a work of separation of 1.37 J/m² for this one", "CuRhO₂ ends, before relaxing and in one cell of its face, in O, CuRh at 0.5 Å, O at 1.1 Å, O at 2.5 Å", "AgGaSe₂ ends, before relaxing and in one cell of its face, in Se, Ga at 0.5 Å, Se at 1.2 Å, Ga at 1.8 Å"], "other_endings": ["in the same DFT with AgGaSe₂ ending in Ag, Se at 0.7 Å, Ag at 1.3 Å, Se at 2.1 Å, which ranks 0.21 J/m² behind: valence offset +0.05 eV, conduction offset −0.85 eV, dipole +0.00 eV and work of separation 1.16 J/m², with a bare ionisation energy of 5.76 eV for AgGaSe₂ and Ag–O nearest across (its joined cell's furthest atom, of Ag, moved 0.81 Å)"], "bonding": "shortest distance across 1.90 Å (Ga–O, the film's atom first); contacts within 1.17 times their covalent radii and 0.7 Å of both atoms' shortest: Ga–O 2.7 per nm² at 1.90 Å, Se–Rh 5.5 per nm² at 2.55–2.67 Å", "structure": {"cell_A": [[-6.144, 0.0, 0.0], [-3.072, -5.961, 0.0], [0.0, 0.0, 61.44]], "symbols": "O Cu Rh O O Cu Rh O O Cu Rh O O Cu Rh O O Cu Rh O O Cu Rh O O Cu Rh O O Cu Rh O O Cu Rh O O Cu Rh O O Cu Rh O O Cu Rh O O Cu Rh O O Cu Rh O O Cu Rh O O Cu Rh O O Cu Rh O O Cu Rh O Ag Se Ag Se Ga Se Ga Se Ag Se Ag Se Ga Se Ga Se Ag Se Ag Se Ga Se Ga Se Ag Se Ag Se Ga Se Ga Se Ag Se Ag Se Ga Se Ga Se", "substrate_atoms": 72, "positions_from_the_learned_potential_A": [[-6.15, -4.62, 6.92], [-6.15, -0.33, 7.58], [-4.61, -3.44, 7.39], [-6.15, -2.13, 7.91], [-4.61, -3.8, 9.35], [-4.61, -5.58, 9.81], [-6.14, -2.57, 9.91], [-4.61, -1.34, 10.45], [-6.14, -3.0, 11.91], [-6.14, -4.75, 12.46], [-4.61, -1.77, 12.46], [-6.14, -0.53, 13.0], [-4.61, -2.21, 14.45], [-4.61, -3.96, 15.0], [-6.14, -0.98, 15.0], [-4.61, -5.7, 15.54], [-6.14, -1.42, 16.99], [-6.14, -3.17, 17.54], [-4.61, -0.19, 17.54], [-6.14, -4.91, 18.08], [-4.61, -0.63, 19.53], [-4.61, -2.37, 20.08], [-6.14, -5.36, 20.08], [-4.61, -4.12, 20.62], [-3.07, -5.8, 22.07], [-6.14, -1.58, 22.62], [-4.61, -4.56, 22.62], [-6.14, -3.33, 23.16], [-4.61, -5.0, 24.61], [-4.59, -0.78, 25.22], [-6.14, -3.77, 25.17], [-4.61, -2.54, 25.74], [-3.12, -4.26, 27.11], [-2.97, -0.14, 27.49], [-4.58, -3.0, 27.76], [-6.21, -1.77, 28.21], [-3.08, -4.62, 6.92], [-3.08, -0.33, 7.58], [-7.68, -3.44, 7.39], [-3.08, -2.13, 7.91], [-7.68, -3.8, 9.35], [-7.68, -5.58, 9.81], [-3.07, -2.57, 9.91], [-1.54, -1.34, 10.45], [-3.07, -3.0, 11.91], [-3.07, -4.75, 12.46], [-1.54, -1.77, 12.46], [-3.07, -0.53, 13.0], [-1.54, -2.21, 14.45], [-7.68, -3.96, 15.0], [-3.07, -0.98, 15.0], [-7.68, -5.7, 15.54], [-3.07, -1.42, 16.99], [-3.07, -3.17, 17.54], [-1.54, -0.19, 17.54], [-3.07, -4.91, 18.08], [-1.54, -0.63, 19.53], [-1.54, -2.37, 20.08], [-3.07, -5.36, 20.08], [-7.68, -4.12, 20.62], [-6.14, -5.8, 22.07], [-3.07, -1.58, 22.62], [-7.68, -4.56, 22.62], [-3.07, -3.33, 23.16], [-7.68, -5.01, 24.62], [-1.57, -0.78, 25.25], [-3.08, -3.76, 25.16], [-1.53, -2.54, 25.77], [-6.09, -4.29, 27.11], [-0.18, -0.11, 27.38], [-7.69, -3.14, 27.74], [-2.99, -1.83, 28.16], [-8.67, -5.06, 53.97], [-6.74, -3.63, 54.52], [-2.44, -2.36, 53.19], [-1.32, -0.02, 52.65], [-5.9, -4.07, 52.36], [-4.48, -2.27, 51.59], [-5.8, -0.36, 50.92], [-7.34, -4.55, 50.45], [-2.8, -2.61, 49.58], [-0.97, -0.82, 48.95], [-5.89, -5.0, 48.32], [-4.28, -3.08, 47.46], [-5.82, -1.31, 46.98], [-7.52, -5.42, 46.31], [-2.75, -3.57, 45.65], [-1.2, -1.79, 45.17], [-5.88, -5.84, 44.3], [-4.04, -4.04, 43.67], [-5.89, -2.26, 43.04], [-4.28, -0.34, 42.18], [-2.75, -4.53, 41.7], [-7.52, -2.68, 41.03], [-2.75, -0.83, 40.37], [-4.28, -5.01, 39.89], [-5.88, -3.1, 39.02], [-4.04, -1.31, 38.4], [-8.96, -5.48, 37.77], [-7.35, -3.57, 36.91], [-2.75, -1.79, 36.43], [-4.45, -5.9, 35.75], [-5.82, -4.05, 35.1], [-4.28, -2.28, 34.62], [-5.93, -0.35, 33.66], [-7.1, -4.53, 33.15], [-2.93, -2.92, 32.47], [-1.37, -0.89, 31.63], [-5.83, -4.94, 31.16], [-4.45, -3.17, 30.3], [-5.84, -1.2, 29.98], [-7.63, -5.11, 29.62]], "relaxed_positions_A": [[-6.15, -4.62, 6.92], [-6.15, -0.33, 7.58], [-4.61, -3.44, 7.39], [-6.15, -2.13, 7.91], [-4.61, -3.8, 9.35], [-4.61, -5.58, 9.81], [-6.14, -2.57, 9.91], [-4.61, -1.34, 10.45], [-6.14, -3.0, 11.91], [-6.14, -4.75, 12.46], [-4.61, -1.77, 12.46], [-6.14, -0.53, 13.0], [-4.61, -2.21, 14.45], [-4.61, -3.96, 15.0], [-6.14, -0.98, 15.0], [-4.61, -5.7, 15.54], [-6.14, -1.42, 16.99], [-6.14, -3.17, 17.54], [-4.61, -0.19, 17.54], [-6.14, -4.91, 18.08], [-4.61, -0.63, 19.53], [-4.61, -2.37, 20.08], [-6.14, -5.36, 20.08], [-4.61, -4.12, 20.62], [-3.07, -5.8, 22.07], [-6.14, -1.58, 22.62], [-4.61, -4.56, 22.62], [-6.14, -3.33, 23.16], [-4.6, -5.02, 24.6], [-4.6, -0.8, 25.22], [-6.13, -3.79, 25.17], [-4.61, -2.56, 25.75], [-3.11, -4.3, 27.1], [-2.96, -0.19, 27.46], [-4.57, -3.05, 27.76], [-6.2, -1.82, 28.18], [-3.08, -4.62, 6.92], [-3.08, -0.33, 7.58], [-7.68, -3.44, 7.39], [-3.08, -2.13, 7.91], [-7.68, -3.8, 9.35], [-7.68, -5.58, 9.81], [-3.07, -2.57, 9.91], [-1.54, -1.34, 10.45], [-3.07, -3.0, 11.91], [-3.07, -4.75, 12.46], [-1.54, -1.77, 12.46], [-3.07, -0.53, 13.0], [-1.54, -2.21, 14.45], [-7.68, -3.96, 15.0], [-3.07, -0.98, 15.0], [-7.68, -5.7, 15.54], [-3.07, -1.42, 16.99], [-3.07, -3.17, 17.54], [-1.54, -0.19, 17.54], [-3.07, -4.91, 18.08], [-1.54, -0.63, 19.53], [-1.54, -2.37, 20.08], [-3.07, -5.36, 20.08], [-7.68, -4.12, 20.62], [-6.14, -5.8, 22.07], [-3.07, -1.58, 22.62], [-7.68, -4.56, 22.62], [-3.07, -3.33, 23.16], [-7.68, -5.02, 24.62], [-1.56, -0.79, 25.24], [-3.07, -3.78, 25.16], [-1.52, -2.56, 25.78], [-6.08, -4.34, 27.11], [-0.17, -0.16, 27.33], [-7.69, -3.18, 27.73], [-2.99, -1.87, 28.15], [-8.67, -5.08, 53.98], [-6.75, -3.64, 54.53], [-2.45, -2.37, 53.2], [-1.33, -0.04, 52.66], [-5.91, -4.09, 52.36], [-4.49, -2.28, 51.6], [-5.81, -0.38, 50.93], [-7.35, -4.56, 50.46], [-2.81, -2.63, 49.58], [-0.98, -0.84, 48.96], [-5.9, -5.02, 48.33], [-4.29, -3.1, 47.47], [-5.83, -1.32, 46.99], [-7.53, -5.43, 46.31], [-2.76, -3.58, 45.66], [-1.21, -1.81, 45.18], [-5.88, -5.85, 44.31], [-4.05, -4.06, 43.68], [-5.9, -2.28, 43.05], [-4.29, -0.36, 42.19], [-2.76, -4.55, 41.71], [-7.53, -2.7, 41.04], [-2.76, -0.84, 40.38], [-4.28, -5.03, 39.9], [-5.88, -3.11, 39.03], [-4.05, -1.32, 38.4], [-8.97, -5.5, 37.78], [-7.36, -3.58, 36.91], [-2.76, -1.81, 36.43], [-4.46, -5.92, 35.76], [-5.83, -4.07, 35.1], [-4.28, -2.29, 34.62], [-5.97, -0.37, 33.64], [-7.12, -4.54, 33.17], [-2.93, -2.92, 32.47], [-1.41, -0.89, 31.59], [-5.87, -4.92, 31.14], [-4.47, -3.16, 30.3], [-5.86, -1.19, 29.94], [-7.7, -5.05, 29.64]], "largest_force_eV_per_A": 0.013}, "run_times": ["structure search with the learned potential PET-MAD and D3 (112 atoms): 226 s on 16 vCPUs (AMD EPYC).", "r²SCAN+rVV10 potentials and edges of a bulk crystal in our DFT code, 2 runs (4 to 8 atoms): 7 s each on 16 vCPUs (AMD EPYC, Intel Xeon).", "HSE06 band edges of a bulk crystal in our DFT code, 2 runs (4 to 8 atoms): 7 to 15 s each on 16 vCPUs (AMD EPYC).", "r²SCAN+rVV10 relaxation of a slab in our DFT code, 5 runs (40 to 112 atoms): 91 to 764 s each on 16 vCPUs (Intel Xeon).", "r²SCAN+rVV10 single point of a slab in our DFT code, 5 runs (40 to 112 atoms): 49 to 253 s each on 16 vCPUs (Intel Xeon)."]}